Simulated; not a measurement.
{"formula": "Zr4InGe", "space_group": "P4/mcc", "property": "plasma frequency and Fermi velocity", "method": {"name": "r²SCAN", "program": "The DFT code and BoltzTraP2 26.3.1", "known_error": "In our tests on 28 metals, its plasma frequencies missed the measured ones by 13% in the median and were mostly too high, most of all in the magnets Fe and FeSn, at 1.7 and 2.6 times the measured."}, "notes": ["BoltzTraP2 interpolated the bands from 3570 irreducible k-points. The sums over the Fermi surface are at 300 K, without spin–orbit coupling. The plasma frequency is Drude's, unscreened. All electrons are taken to have one mean free path λ, which isn't calculated. Correlations that make electrons heavier are left out."], "structure": {"cell": {"a": 6.805, "c": 5.565}, "sites": [["Zr", "8m", 0.1618, 0.358, 0], ["In", "2a", 0, 0, 0.25], ["Ge", "2c", 0.5, 0.5, 0.25]], "relaxed_in": "r²SCAN", "starting_structure": "a guess, made by putting other elements into a known structure and scaling its cell"}, "values": {"plasma_frequency_eV": 3.21, "rms_fermi_velocity_1e5_m_per_s": 3.3, "resistivity_times_mean_free_path_1e-16_ohm_m2": 17.0, "lowest_plasma_frequency_eV": 2.89, "highest_plasma_frequency_eV": 3.78, "resistivity_times_mean_free_path_along_best_axis_1e-16_ohm_m2": 13.7, "resistivity_times_mean_free_path_along_worst_axis_1e-16_ohm_m2": 19.4}, "ground_state": {"method": "r²SCAN", "program": "dft", "energy_above_hull_meV_per_atom": 61, "magnetic_order": "none"}, "notes_on_the_results": {"notes": ["The plasma frequency is 2.89 eV in the ab plane and 3.78 along c, with a root mean square of 3.21. On their own k-mesh, these sums have 0.78 states per eV and atom at the Fermi level.", "The resistivity times λ is 19.4 × 10⁻¹⁶ Ω m² in the ab plane and 13.7 along c, with a harmonic mean of 17.0."]}, "run_times": {"this_property": ["r²SCAN single point with band energies (12 atoms, 160 k-points, bands at 42 k-points): 17 s on 4 vCPUs (AMD EPYC).", "r²SCAN single point with band energies, 12 runs (12 atoms, 160 k-points): from 11 s (bands at 90 k-points) to 53 s (bands at 1,320 k-points) on 16 vCPUs (AMD EPYC), summing to 5.5 min.", "BoltzTraP2, band interpolation and Boltzmann transport, 5 runs (12 atoms): from 3 s (9 bands, 42 irreducible k-points) to 14 s (11 bands, 1,320 irreducible k-points) on 4 vCPUs (Intel Xeon), summing to 28 s.", "BoltzTraP2, band interpolation and Boltzmann transport (12 atoms, 11 bands, 3,570 irreducible k-points): 60 s on 32 vCPUs (Intel Xeon).", "Together these used 2.0 vCPU-hours."]}}